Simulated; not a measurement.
{"formula": "Cs3Ag2O4", "space_group": "Cmcm", "property": "Bader charges", "method": {"name": "r²SCAN, with Bader's analysis of the density", "program": "our DFT code", "known_error": "In our tests on over 100 crystals, our DFT code's and VASP's mean charges of an element differed by 0.01 e in the median, and by about 0.3 e at most, in perchlorates, where our DFT code's match a calculation with all the electrons."}, "notes": ["Sites are numbered by element in the order of the structure's list, and are given only where an element's atoms differ by 0.05 e or more.", "A Bader charge is not an oxidation state: in a salt it's usually smaller, and in an alloy it also counts how the atoms share the space.", "Our own script averages the atoms' charges, and gives any maximum of the density on a bond between two like atoms of a non-metal or metalloid to those atoms.", "The remaining notes are on the crystal's structure and ground state.", "r²SCAN can choose the wrong magnetic order, or give one to a crystal that really has none."], "caution": "The crystal's structure or ground state is in some doubt; see the notes after the results.", "values": {"mean_charges_e": {"Cs": 0.83, "Ag": 0.89, "O": -1.07}, "charges_of_unlike_sites_e": {"Ag1": 1.02, "Ag2": 0.77}, "mean_basin_volumes_Å3": {"Cs": 35.1, "Ag": 19.3, "O": 15.3}}, "structure": {"cell": {"a": 6.588, "b": 10.344, "c": 12.054}, "sites": [["Cs", "4c", 0, 0.3052, 0.25], ["Cs", "8f", 0, 0.3451, 0.5742], ["Ag", "4a", 0, 0, 0], ["Ag", "4c", 0, 0.9397, 0.25], ["O", "16h", 0.2063, 0.0638, 0.6102]], "relaxed_in": "r²SCAN", "starting_structure": "a guess, made by putting other elements into another crystal's structure, and relaxing or resizing it with learned potentials"}, "ground_state": {"method": "r²SCAN", "program": "our DFT code", "energy_above_hull_meV_per_atom": 0, "magnetic_order": "antiferromagnetic"}, "notes_on_the_results": {"notes": ["The remaining notes are on the crystal's structure and ground state.", "Without a U, the gap in r²SCAN of a compound with moments on an open d shell can be several times too narrow."]}, "run_times": {"this_property": ["Our DFT code, r²SCAN single point with Bader charges (18 atoms, 108 k-points, spin-polarised): 72 s on 16 vCPUs (Intel Xeon)."]}}